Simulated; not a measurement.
{"title": "A molecule breaks one of a surface atom's bonds (the etchant: HCl; the proton's relay: none; the surface: Si(100)-(2×1), with one Cl on each dimer atom; the site: 1; the bond: to *Si (a back bond); the atom's end groups: Cl₃; the atom's bonds to the solid: 1; the earlier steps: 2 × Cl₂; the reacting element: Sn)", "sort": "a molecule breaks one of a surface atom's bonds", "series": [{"series": "A molecule breaks one of a surface atom's bonds (the proton's relay: none; the surface: Si(100)-(2×1), with one Cl on each dimer atom; the site: 1; the bond: to *Si (a back bond); the atom's end groups: Cl₃; the atom's bonds to the solid: 1; the earlier steps: 2 × Cl₂; the reacting element: Sn)", "what_changes": "the etchant", "here": "HCl"}, {"series": "A molecule breaks one of a surface atom's bonds (the etchant: HCl; the proton's relay: none; the surface: Si(100)-(2×1), with one Cl on each dimer atom; the site: 1; the bond: to *Si (a back bond); the atom's end groups: Cl₃; the atom's bonds to the solid: 1; the earlier steps: 2 × Cl₂)", "what_changes": "the reacting element", "here": "Sn"}, {"series": "A molecule breaks one of a surface atom's bonds (the etchant: HCl; the proton's relay: none; the surface: Si(100)-(2×1), with one Cl on each dimer atom; the site: 1; the atom's end groups at first: Cl; the reacting element: Sn; the kind of bond: one to the solid; the earlier steps' gas: Cl₂)", "what_changes": "the number of earlier steps on that atom, and where an atom has unlike bonds the one that breaks", "here": "2, (*Si)SnCl₃, bond to *Si (a back bond)"}, {"series": "A molecule breaks one of a surface atom's bonds (the etchant: HX; the proton's relay: none; the surface: Si(100)-(2×1), with one X on each dimer atom; the site: 1; the bond: to *Si (a back bond); the atom's end groups: X₃; the atom's bonds to the solid: 1; the earlier steps: 2 × X₂; the reacting element: Sn)", "what_changes": "the halogen X", "here": "Cl"}], "method": "The structures were to be converged with r²SCAN+rVV10 on a slab, in VASP 6.6.1, after any search for them with a learned potential.", "no_result": "The step wasn't searched, since the product of the earlier step (*Si)₂SnCl₂ + Cl₂(g) → (*Si)SnCl₃ + *SiCl rearranged as it relaxed. ", "run_times": ["r²SCAN+rVV10 relaxation in VASP, with the learned potential PET-MAD choosing the steps, 2 runs (80 atoms): 645 to 1,902 s each on 16 vCPUs (AMD EPYC).", "r²SCAN+rVV10 single point in VASP, after a rough start in RPBE, 9 runs (80 to 84 atoms): 290 to 1,840 s each on 32 vCPUs (AMD EPYC, Intel Xeon).", "search for the lowest product with the learned potential PET-MAD and D3(BJ), 3 runs (82 to 84 atoms): 165 to 273 s each on 16 vCPUs (AMD EPYC, Intel Xeon).", "r²SCAN+rVV10 relaxation of a molecule in VASP, with the learned potential PET-MAD choosing the steps (2 atoms): 92 s on 8 vCPUs (AMD EPYC).", "r²SCAN+rVV10 single point of a molecule in VASP, after a rough start in RPBE (2 atoms): 130 s on 8 vCPUs (AMD EPYC).", "r²SCAN+rVV10 relaxation in VASP, with the learned potential PET-MAD choosing the steps, 7 runs (82 to 84 atoms): 230 to 1,062 s each on 32 vCPUs (AMD EPYC, Intel Xeon)."]}